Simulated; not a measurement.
{"formula": "Ba5Bi2O9(O2)", "space_group": "C2", "property": "surface energy and band edges", "of": {"face": "(0 2 1)", "terminations": ["Ba, with O at 0.13 Å and 2 O at 0.25 Å beneath it as cut", "O, with Ba at 0.57 Å beneath it as cut"]}, "method": {"name": "r²SCAN on a slab", "program": "dft"}, "notes": ["The cut breaks 24.8 Ba–O (2.51 to 3.26 Å) bonds per nm², besides 2.5 Ba–O (3.52 to 3.57 Å) contacts, for the two new faces together.", "The slab's two sides differ, so its energy and stress are their means, and any pair of numbers is in the order of the terminations.", "The slab is bare and stoichiometric. A learned potential (PET-OMat) chose its cut.", "The values leave out spin–orbit coupling.", "The remaining notes are on the crystal's structure and ground state.", "The gap in r²SCAN is typically 20 to 30% too narrow, by our tests."], "caution": "Some of these results are doubtful; see the notes after them.", "structure": {"cell": {"a": 6.207, "b": 10.704, "c": 18.753, "beta": 93.01}, "sites": [["Ba", "2a", 0, 0, 0], ["Ba", "2b", 0, 0.3179, 0.5], ["Ba", "4c", 0.002, 0.6572, 0.617], ["Ba", "4c", 0.0019, 0.6565, 0.1172], ["Ba", "4c", 0.0081, 0.3168, 0.727], ["Ba", "4c", 0.0135, 0.9897, 0.2267], ["Bi", "4c", 0.0183, 0.3265, 0.9196], ["Bi", "4c", 0.0157, 0.9897, 0.4196], ["O", "2a", 0, 0.478, 0], ["O", "2b", 0, 0.8367, 0.5], ["O", "4c", 0.039, 0.1608, 0.3733], ["O", "4c", 0.0454, 0.1582, 0.8701], ["O", "4c", 0.0886, 0.7074, 0.2512], ["O", "4c", 0.1194, 0.6368, 0.7516], ["O", "4c", 0.1925, 0.4107, 0.1524], ["O", "4c", 0.206, 0.9146, 0.652], ["O", "4c", 0.2189, 0.4135, 0.6236], ["O", "4c", 0.2127, 0.9045, 0.1204], ["O", "4c", 0.2255, 0.0591, 0.5104], ["O", "4c", 0.2237, 0.2547, 0.0118]], "relaxed_in": "r²SCAN", "starting_structure": "a guess, made by putting other elements into another crystal's structure, and relaxing or resizing it with learned potentials", "slab": {"atoms": 144, "thickness_A": 20.6, "surface_cell": {"a": 6.21, "b": 19.59, "gamma": 83.8}}}, "values": {"mean_surface_energy_J_per_m2": null, "ionisation_energy_eV": null, "electron_affinity_eV": null}, "ground_state": {"method": "r²SCAN", "program": "dft", "energy_above_hull_meV_per_atom": 5, "magnetic_order": "none"}, "notes_on_the_results": {"notes": ["As cut, the slab has an electric field inside, from a polar cut or from charge that passes between its sides, and it wasn't relaxed. Another termination of this face needn't have one. Such a field tilts a slab's levels, and makes its energy depend on its thickness. So its figures are unreliable, and none is given as a value."], "on_the_method": {"known_error": "None applies, since it gives no value."}}, "run_times": {"this_property": ["The learned potential PET-OMat, first guess at the structure, which DFT may not use (36 atoms): 15 s on 4 vCPUs (AMD EPYC).", "The learned potential PET-OMat, screening and relaxations of candidate slabs, 5 runs: from 2.3 min (at most 128 atoms, 1 face) to 9.2 min (at most 128 atoms, 12 faces) on 16 vCPUs, summing to 24 min.", "r²SCAN single point, 27 runs: from 22 s (72 atoms, 4 k-points, cell with vacuum) to 18 min (144 atoms, 54 k-points, cell with vacuum) on 16 vCPUs, summing to 2.2 h.", "r²SCAN relaxation in a fixed cell, 5 runs (cell with vacuum): from 70 s (72 atoms, 6 k-points, 7 steps) to 10 min (144 atoms, 12 k-points, 9 steps) on 16 vCPUs (AMD EPYC), summing to 22 min.", "r²SCAN single point with band energies, 2 runs: 17 s (36 atoms, 30 k-points, bands at 1 k-point) and 6.6 min (144 atoms, 8 k-points, bands at 17 k-points, cell with vacuum) on 16 vCPUs (AMD EPYC).", "r²SCAN single point with band energies (36 atoms, 12 k-points, bands at 1 k-point): 29 s on 4 vCPUs (AMD EPYC).", "HSE06 single point (36 atoms, 30 k-points): 55 s on 32 vCPUs (AMD EPYC).", "HSE06 single point (72 atoms, 4 k-points, cell with vacuum): 2.3 min on 16 vCPUs (AMD EPYC).", "Together these used 51 vCPU-hours.", "These runs were for 7 cuts of its faces together."]}}